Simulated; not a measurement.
{"material": "Fm-3m RbH(100) on P4/nmm BaHCl(001)", "family": "junctions of semiconductors and insulators", "design": {"substrate": "BaHCl", "film": "RbH", "fit": 1}, "method": "One abrupt interface between two stoichiometric slabs in vacuum, at 0 K, with the film strained to the substrate. Indices are on the axes of each space group's standard setting. Each crystal was relaxed beforehand in r²SCAN+rVV10 in VASP. The learned potential PET-MAD ranked its faces and endings, and with D3 chose the arrangement, and but for magnetic metals and some other magnets set the film's thinning and inner displacements and each slab's far face, which DFT holds as they are. r²SCAN+rVV10 in our DFT code (PAW, 480 eV, dipole correction) relaxed up to 6 Å on each side of the interface, and the same atoms of each slab alone, for up to three pairs of endings. The values are those of the pair with the highest work of separation less the cost of its two cuts, which is the potential's less what the bare slabs gain in DFT. Band edges are those of the unstrained bulk crystals in HSE06, plus any spin–orbit shift from r²SCAN in VASP, lined up by the atoms' potentials in each slab's middle, and followed to the interface along any field there.", "check_against_measurements": {"summary": "The valence offsets were compared with published measurements on 103 pairs, whatever face was measured, and the conduction offsets on 40, many of them derived from measured gaps. They were 0.91 and 0.93 eV off (root mean square). Half of the valence offsets were within 0.38 eV, but 19 missed by over 1 eV, and the worst by 3.9 eV. Sorted afterwards, those with a face that is said to be made neutral by a partly filled plane, or with a warning of a field, did no better than predicting no change, and those with a gap of over 6 eV were about 1.2 eV off. The work and the dipole are unchecked. About a fifth of the library was added after this comparison: most of its magnets, ordered alloys and semimetals, every crystal of over 24 atoms, and those with Pr, Nd or a noble gas.", "properties": {"valence offset": {"bar": "missed, with a mean error in a change of 0.92 eV, against a bar of 0.35 and 1.76 for predicting no change", "least_change_taken_as_resolved": "0.95 eV"}, "conduction offset": {"bar": "missed, with a mean error in a change of 0.70 eV, against a bar of 0.35 and 1.42 for predicting no change", "least_change_taken_as_resolved": "0.95 eV"}}}, "known_limit": "Our DFT code often warns that a k-mesh, which is shifted off Γ, lacks the crystal's symmetry. For 107 bulk crystals with that warning, the HSE06 gaps were within 0.1 eV of VASP's. Its effect on the slabs is untested.", "warnings": ["Nothing tests how far the two crystals would react in time, or whether this interface could be grown. Other faces, endings or oxygen contents can give very different values."], "substrate": {"formula": "BaHCl", "space_group": "P4/nmm", "lattice_lengths_A": [4.369, 4.369, 7.188], "face": "(001)", "cells_in_the_ending": 1, "outer_planes_before_relaxing": "Cl, Ba at 1.0 Å, H₂ at 2.5 Å", "on_the_relaxed_bare_face": "each element's outermost atom lies at a depth of 0.0 Å for Cl, 1.0 Å for Ba and 2.5 Å for H", "hse06_gap_eV": 4.43, "r2scan_rvv10_gap_without_spin_orbit_coupling_eV": 3.65, "spin_orbit_coupling_included": true, "bare_ionisation_energy_eV": 6.42, "bare_electron_affinity_eV": 1.99}, "film": {"formula": "RbH", "space_group": "Fm-3m", "lattice_lengths_A": [5.961, 5.961, 5.961], "face": "(100)", "cells_in_the_ending": 1, "outer_planes_before_relaxing": "RbH, RbH at 3.0 Å", "on_the_relaxed_bare_face": "each element's outermost atom lies at a depth of 0.0 Å for Rb and 0.1 Å for H", "note": "The lattice lengths are the unstrained crystal's, and the bare levels the strained film's.", "hse06_gap_eV": 3.9, "r2scan_rvv10_gap_without_spin_orbit_coupling_eV": 3.24, "spin_orbit_coupling_included": true, "bare_ionisation_energy_eV": 4.15, "bare_electron_affinity_eV": 0.25}, "fit": "1 cell of RbH(100) on 1 of BaHCl(001), with [01-1] along [100], in 19.1 Å² and 32 atoms; the film is strained by +3.7% and +3.7% in the plane and −0.7% along its normal", "values": {"valence_offset_eV": 0.76, "conduction_offset_eV": 0.22, "work_of_separation_J_per_m2": 0.32, "shortest_distance_across_A": 3.09, "interface_dipole_eV": -1.51, "alignment": "staggered (type II), with the lower conduction edge in BaHCl and the higher valence edge in RbH"}, "standard_errors": {}, "definitions": {"valence_offset_eV": "The film's valence edge less the substrate's.", "conduction_offset_eV": "The film's conduction edge less the substrate's.", "work_of_separation_J_per_m2": "The energy to part the interface into two relaxed slabs, with the film still strained.", "shortest_distance_across_A": "The shortest distance between an atom of the substrate and one of the film.", "interface_dipole_eV": "How far joining raises the film's levels against the substrate's, from where a common vacuum level puts them."}, "search": ["the learned potential PET-MAD, with D3's dispersion, relaxed 32 placings, and has a work of separation of 0.35 J/m² for this one", "BaHCl ends, before relaxing and in one cell of its face, in Cl, Ba at 1.0 Å, H₂ at 2.5 Å", "RbH ends, before relaxing and in one cell of its face, in RbH, RbH at 3.0 Å"], "other_endings": [], "bonding": "shortest distance across 3.09 Å (Rb–Cl, the film's atom first); contacts within 1.17 times their covalent radii and 0.7 Å of both atoms' shortest: Rb–Cl 5.2 per nm² at 3.09 Å", "structure": {"cell_A": [[4.369, 0.0, 0.0], [0.0, 4.369, 0.0], [0.0, 0.0, 53.76]], "symbols": "Cl Ba H H Ba Cl Cl Ba H H Ba Cl Cl Ba H H Ba Cl Rb H Rb H Rb H Rb H Rb H Rb H Rb H", "substrate_atoms": 18, "positions_from_the_learned_potential_A": [[2.19, 0.0, 6.92], [0.0, 2.18, 7.96], [4.37, 4.37, 9.45], [2.18, 2.18, 9.45], [2.18, 0.0, 10.94], [0.0, 2.18, 11.93], [2.18, 0.0, 14.13], [0.0, 2.18, 15.13], [0.0, 0.0, 16.63], [2.18, 2.18, 16.63], [2.18, 0.0, 18.12], [0.0, 2.18, 19.12], [2.18, 0.0, 21.32], [4.37, 2.18, 22.33], [4.37, 4.36, 23.8], [2.18, 2.18, 23.8], [2.18, 4.37, 25.32], [4.37, 2.18, 26.13], [4.32, 2.16, 46.84], [2.13, 4.34, 46.78], [2.15, 4.36, 43.88], [4.32, 2.16, 43.9], [4.32, 2.16, 40.92], [2.14, 4.35, 40.92], [2.14, 4.35, 37.97], [4.32, 2.16, 37.97], [4.32, 2.16, 35.01], [2.14, 4.35, 35.01], [2.15, 4.37, 32.06], [4.31, 2.17, 32.09], [4.36, 2.17, 29.22], [2.17, 4.36, 28.91]], "relaxed_positions_A": [[2.19, 0.0, 6.92], [0.0, 2.18, 7.96], [4.37, 4.37, 9.45], [2.18, 2.18, 9.45], [2.18, 0.0, 10.94], [0.0, 2.18, 11.93], [2.18, 0.0, 14.13], [0.0, 2.18, 15.13], [0.0, 0.0, 16.63], [2.18, 2.18, 16.63], [2.18, 0.0, 18.12], [0.0, 2.18, 19.12], [2.18, 0.0, 21.32], [4.37, 2.18, 22.31], [4.37, 4.37, 23.79], [2.18, 2.18, 23.79], [2.18, 4.37, 25.28], [4.37, 2.18, 26.14], [4.32, 2.17, 46.87], [2.13, 4.35, 46.8], [2.15, 4.36, 43.91], [4.32, 2.17, 43.93], [4.33, 2.17, 40.95], [2.14, 4.35, 40.95], [2.14, 4.35, 37.99], [4.33, 2.17, 37.99], [4.33, 2.17, 35.03], [2.14, 4.35, 35.03], [2.15, 4.36, 32.07], [4.32, 2.18, 32.13], [4.35, 2.17, 29.23], [2.17, 4.36, 29.02]], "largest_force_eV_per_A": 0.018}, "run_times": ["structure search with the learned potential PET-MAD and D3 (32 atoms): 54 s on 16 vCPUs (AMD EPYC).", "r²SCAN+rVV10 potentials and edges of a bulk crystal in our DFT code, 2 runs (2 to 6 atoms): 5 s each on 16 vCPUs (AMD EPYC).", "HSE06 band edges of a bulk crystal in our DFT code, 2 runs (2 to 6 atoms): 5 to 6 s each on 16 vCPUs (AMD EPYC).", "r²SCAN+rVV10 relaxation of a slab in our DFT code, 3 runs (14 to 32 atoms): 15 to 98 s each on 16 vCPUs (Intel Xeon).", "r²SCAN+rVV10 single point of a slab in our DFT code, 3 runs (14 to 32 atoms): 10 to 31 s each on 16 vCPUs (AMD EPYC, Intel Xeon)."]}